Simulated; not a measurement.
{"title": "Diffusion of I through Ta, as an interstitial", "series": ["I in elemental metals, between the sites", "Light impurities in Ta, between the sites"], "method": "Plane-wave PAW DFT in VASP 6.6.1, in a neutral periodic cell of the ideal crystal, of fixed size, with no spin–orbit coupling. The supercells have no spin, though PBEsol tested the guest's main structures for a moment. The learned potentials PET-OMat-S 1.0 and PET-MAD-S 1.6 proposed structures and shaped the optimiser's steps, and give none of the values. r²SCAN relaxed them with quicker settings: a coarse 2×2×2 k-mesh, a smearing of 0.2 eV, a cutoff of 400 eV, and softer PAW datasets, some with fewer semicore shells. Those also gave the guest's force constants, by central differences with the host held still. Its final energies are single points at 500 eV, with the recommended or harder datasets, on a 4×4×4 mesh in the coarse mesh's density (Harris's energy), extrapolated from a smearing of 0.1 eV to none. For those each structure was given any symmetry that it had within 0.1 Å, and stretched to those datasets' lattice, which was relaxed at 800 eV. r²SCAN+rVV10, PBEsol and RPBE gave single points at those structures on the coarse mesh, stretched to each one's own lattice (for r²SCAN+rVV10 only to first order, by the pressure), and take r²SCAN's correction for the mesh and its force constants. Each relaxed its own gases and elements.", "search": "Between them the potentials found 6 forms and tried 76 paths. r²SCAN's runs on those that could matter numbered 12 for single points, 1 for relaxations and 9 for searches for saddles. Each new saddle that converged was followed down to its ends. Twenty random cases were searched again, harder and from another seed but with the same potentials. They gave no path that was over 0.02 eV (1%) lower. The guest may push out a host atom that stays near, but the crystal has no other defect. In a real film, grain boundaries are often much faster than the lattice.", "definitions": "A migration barrier is the highest saddle of the lowest path found on which the guest can travel without end in those directions, over its lowest form. Directions are on the conventional cell's three axes. The diffusivity is a lone interstitial's, from harmonic transition-state theory for each hop found, summed over the crystal's network of them. It counts only the guest's own vibrations, and leaves out the host's, tunnelling, recrossing, expansion, melting and changes of phase. The theory fails where a barrier is under a few kT, and an error of 0.1 eV is 0.75 decades at 400 °C. The activation energy and D₀ are those of the tangent to ln D against 1/kT. The permeability is the interstitials' steady flux times a film's thickness, with 1 bar of each named gas on one side and no guest on the other. It assumes a dilute solution, surfaces in equilibrium with the gases, and that no compound of the guest forms, so under a reactive gas it's only a coefficient, to be scaled down to the guest's real activity. A relaxation volume is the defect's swelling of the crystal at a fixed shape: the rise in the cell's pressure times its volume, over the bulk modulus for an even scaling of the perfect crystal. A free crystal's can differ much where the crystal is anisotropic or its atoms shift under pressure, and a small one even in sign. The strain energy is roughly what the even swelling would release, and hasn't been taken off.", "known_errors": "We found no sound measurement for this sort of guest and host, so these values are unchecked. In tests, a still finer mesh moved barriers by up to 0.04 eV (3%) in eight cases, harder datasets at 600 eV by up to 0.01 eV (1%) in six, and a self-consistent density by as much in five. The fine mesh's own correction can be 0.2 eV (about 10%), so the path that the coarse one chose may not be quite the lowest. The cell's size wasn't tested. Relaxation volumes come from the coarse mesh, and were up to 12% off for five interstitials, and probably about 20% for copper's vacancy, though one doubtful test gave 50%. A hop that seemed to lie well under the highest had only one single point, which can miss its top.", "doubts": ["Some of these results are doubtful; see the notes after them."], "host": {"name": "Ta", "structure": "body-centred cubic", "space_group": "Im-3m (229)", "r²SCAN lattice constants, Å": [3.308, 3.308, 3.308], "r²SCAN bulk modulus, under a uniform stretch with no relaxation, GPa": 202, "supercell": "108 sites, about 14 Å or more from their images"}, "traps": "In r²SCAN, a vacancy binds this guest by 7.43 eV. With vacancies in equilibrium, r²SCAN has only about 10^-32 of the guests as interstitials at 400 °C. So a measured diffusivity would be that much lower, unless the guest moves faster with vacancies, which wasn't calculated. Such traps lower the effective diffusivity, but not the steady permeation by interstitials.", "values": {"migration barrier in all three dimensions, eV": {"static": {"r²SCAN": 0.29, "r²SCAN+rVV10": 0.31, "PBEsol": 0.33, "RPBE": 0.29}, "with zero-point energies": {"r²SCAN": 0.28, "r²SCAN+rVV10": 0.3, "PBEsol": 0.32, "RPBE": 0.28}}, "agreement": "r²SCAN, r²SCAN+rVV10, PBEsol and RPBE put the lowest static barrier from 0.29 to 0.33 eV, a spread of 14% of r²SCAN's value.", "diffusivity": {"log₁₀ D, with D in m²/s": {"100 °C": {"r²SCAN": -11.2, "r²SCAN+rVV10": -11.4, "PBEsol": -11.7, "RPBE": -11.2}, "400 °C": {"r²SCAN": -9.5, "r²SCAN+rVV10": -9.6, "PBEsol": -9.7, "RPBE": -9.4}, "800 °C": {"r²SCAN": -8.6, "r²SCAN+rVV10": -8.7, "PBEsol": -8.8, "RPBE": -8.6}}, "activation energy at 400 °C, eV": {"r²SCAN": 0.29, "r²SCAN+rVV10": 0.31, "PBEsol": 0.33, "RPBE": 0.3}, "log₁₀ D₀ at 400 °C, with D₀ in m²/s": {"r²SCAN": -7.3, "r²SCAN+rVV10": -7.3, "PBEsol": -7.2, "RPBE": -7.1}}, "log₁₀ of the permeability, in atoms m⁻¹ s⁻¹": {"under I₂": {"100 °C": {"r²SCAN": -72.2, "r²SCAN+rVV10": -69.6, "PBEsol": -72.5, "RPBE": -76.6}, "400 °C": {"r²SCAN": -32.2, "r²SCAN+rVV10": -30.8, "PBEsol": -32.4, "RPBE": -34.7}, "800 °C": {"r²SCAN": -13.7, "r²SCAN+rVV10": -12.8, "PBEsol": -13.8, "RPBE": -15.1}}, "under HI and H₂": {"100 °C": {"r²SCAN": -73.9, "r²SCAN+rVV10": -71.2, "PBEsol": -74.3, "RPBE": -77.8}, "400 °C": {"r²SCAN": -33.4, "r²SCAN+rVV10": -31.9, "PBEsol": -33.6, "RPBE": -35.5}, "800 °C": {"r²SCAN": -14.5, "r²SCAN+rVV10": -13.6, "PBEsol": -14.7, "RPBE": -15.8}}}}, "the lowest form, in r²SCAN": {"form": "The guest lies 0.96 Å from the nearest site, which is one of Ta. Sites with no atom of their own within 0.7 Å: Ta (1.0 Å from the guest), Ta (3.8 Å from the guest), Ta (6.7 Å from the guest). An atom of Ta (2.5 Å from the guest) lies off the sites, or shares one. An atom of Ta (5.0 Å from the guest) lies off the sites, or shares one. An atom of Ta (7.4 Å from the guest) lies off the sites, or shares one.", "guest's nearest atoms' distances, Å": {"Ta": [2.49, 2.53, 2.77, 2.77, 2.77, 2.95, 2.95, 2.95]}, "guest's Bader charge, e": -0.97, "guest's Bader volume, Å³": 21.8, "quanta of the guest's vibrations, meV": [15, 15, 32], "relaxation volume, Å³": 31.8, "strain energy of the fixed cell, eV": 0.33, "atoms around the guest (x y z from it, Å)": "Ta 1.44 1.44 -1.44; Ta -1.46 -1.46 1.46; Ta -1.12 2.27 1.12; Ta 2.27 -1.12 1.12; Ta -1.12 -1.12 -2.27; Ta 0.53 -2.85 -0.53; Ta -2.85 0.53 -0.53; Ta 0.53 0.53 2.85; Ta -1.19 2.22 -2.22; Ta 2.22 -1.19 -2.22; Ta 2.22 2.22 1.19"}, "the highest saddle for travel in all three dimensions, in r²SCAN": {"on a hop in which": "an atom of Ta moves 1.77 Å, the guest moves 1.1 Å, an atom of Ta moves 1.07 Å and an atom of Ta moves 1.07 Å", "form": "The guest lies 0.95 Å from the nearest site, which is one of Ta. Site with no atom of its own within 0.7 Å: Ta (0.9 Å from the guest). An atom of Ta (2.5 Å from the guest) lies off the sites, or shares one.", "guest's nearest atoms' distances, Å": {"Ta": [2.5, 2.58, 2.58, 2.83, 2.83, 3.03, 3.03, 3.03, 3.03]}, "guest's Bader charge, e": -1.03, "guest's Bader volume, Å³": 22.2, "quanta of the guest's vibrations, meV": [15, 21, 32], "relaxation volume, Å³": 33.0, "strain energy of the fixed cell, eV": 0.35, "atoms around the guest (x y z from it, Å)": "Ta 1.77 0.00 -1.77; Ta -1.21 1.93 1.21; Ta -1.21 -1.93 1.21; Ta 0.65 0.00 2.76; Ta -2.76 0.00 -0.65; Ta 2.36 -1.66 0.94; Ta -0.94 -1.66 -2.36; Ta 2.36 1.66 0.94; Ta -0.94 1.66 -2.36"}, "path": {"about": "These hops can be repeated without end, with any steps between forms that differ by under 0.35 Å, which are taken to have no barrier and aren't listed. Energies here are r²SCAN's with the quicker settings, which can be 0.1 eV or more off, over form A, which is the lowest. A form with no energy wasn't fully relaxed in DFT, and its shape may be a learned potential's.", "forms": {"A": {"energy, eV": 0.0, "form": "The guest lies 0.96 Å from the nearest site, which is one of Ta. Sites with no atom of their own within 0.7 Å: Ta (1.0 Å from the guest), Ta (3.8 Å from the guest), Ta (6.7 Å from the guest). An atom of Ta (2.5 Å from the guest) lies off the sites, or shares one. An atom of Ta (5.0 Å from the guest) lies off the sites, or shares one. An atom of Ta (7.4 Å from the guest) lies off the sites, or shares one.", "guest's nearest atoms' distances, Å": {"Ta": [2.49, 2.53, 2.77, 2.77, 2.77, 2.95, 2.95, 2.95]}}}, "hops": [{"from": "A", "to": "A", "in which": "the guest moves 0.95 Å, an atom of Ta moves 0.92 Å, an atom of Ta moves 0.92 Å, an atom of Ta moves 0.82 Å and an atom of Ta moves 0.82 Å", "top, eV": 0.07}, {"from": "A", "to": "A", "in which": "an atom of Ta moves 1.77 Å, the guest moves 1.1 Å, an atom of Ta moves 1.07 Å and an atom of Ta moves 1.07 Å", "top, eV": 0.31}]}, "notes_on_the_results": {"doubts": ["The fixed cell holds 0.33 eV of strain with the lowest interstitial, and in a larger one its energy would probably be lower by half of that or more.", "The fixed cell holds 0.35 eV of strain with the highest saddle, and in a larger one its energy would probably be lower by half of that or more.", "At a limiting saddle it's mostly the host's atoms that move, so its prefactor assumes a quantum of 20 meV for them."]}, "run_times": ["a perfect crystal, relaxed in r²SCAN in VASP, 3 runs (1 atoms): 37 to 83 s each on 32 vCPUs (AMD EPYC, Intel Xeon).", "a perfect crystal, relaxed in PBEsol in VASP, 2 runs (1 atoms): 37 to 65 s each on 32 vCPUs (AMD EPYC, Intel Xeon).", "a perfect crystal, relaxed in RPBE in VASP, 2 runs (1 atoms): 53 to 56 s each on 32 vCPUs (AMD EPYC).", "a perfect crystal, relaxed in r²SCAN+rVV10 in VASP, 2 runs (1 atoms): 51 to 73 s each on 32 vCPUs (AMD EPYC).", "a reference gas, relaxed in r²SCAN in VASP, with its vibrations, 3 runs (2 atoms): 191 to 381 s each on 16 vCPUs (AMD EPYC, Intel Xeon).", "a reference gas, relaxed in PBEsol in VASP, with its vibrations, 3 runs (2 atoms): 65 to 195 s each on 16 vCPUs (AMD EPYC).", "a reference gas, relaxed in RPBE in VASP, with its vibrations, 3 runs (2 atoms): 65 to 102 s each on 16 vCPUs (AMD EPYC).", "a reference gas, relaxed in r²SCAN+rVV10 in VASP, with its vibrations, 3 runs (2 atoms): 435 to 550 s each on 16 vCPUs (AMD EPYC, Intel Xeon).", "single points in r²SCAN and r²SCAN+rVV10 in VASP, with Bader charges by critic2, and r²SCAN's levels on the fine mesh, 5 runs (108 to 109 atoms): 4,610 to 7,262 s each on 32 vCPUs (AMD EPYC, Intel Xeon).", "a PBEsol single point in VASP, on the coarse mesh, 5 runs (108 to 109 atoms): 1,072 to 2,150 s each on 16 vCPUs (AMD EPYC).", "a RPBE single point in VASP, on the coarse mesh, 5 runs (108 to 109 atoms): 1,387 to 1,906 s each on 16 vCPUs (AMD EPYC, Intel Xeon).", "a search for forms and paths with the learned potential PET-OMat-S 1.0, which only proposes structures (109 atoms): 436 s on 8 vCPUs (AMD EPYC).", "a search for forms and paths with the learned potential PET-MAD-S 1.6, which only proposes structures (109 atoms): 5,614 s on 8 vCPUs (AMD EPYC).", "the choice of the next runs, with any further paths from the learned potential PET-OMat-S 1.0, 11 runs: 1 to 3 s each on 4 vCPUs (AMD EPYC, Intel Xeon).", "a r²SCAN single point in VASP, to screen a proposed structure, 12 runs (109 atoms): 1,204 to 6,880 s each on 16 vCPUs (AMD EPYC, Intel Xeon).", "a r²SCAN relaxation in VASP, with the guest's force constants (109 atoms): 4,632 s on 32 vCPUs (Intel Xeon).", "a r²SCAN search for a saddle in VASP, with the guest's force constants and a descent to its ends, 8 runs (109 atoms): 2,856 to 9,214 s each on 32 vCPUs (AMD EPYC).", "a r²SCAN search for a saddle in VASP, from an elastic band, with the guest's force constants and a descent to its ends (109 atoms): 46,066 s on 32 vCPUs (AMD EPYC).", "PBEsol single points in VASP, with and without spin, 2 runs (109 atoms): 4,844 to 13,229 s each on 16 vCPUs (AMD EPYC, Intel Xeon)."]}